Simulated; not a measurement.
{"property": "how strain changes a point defect's energies", "host": "crystalline InGaZnO4 with Ga and Zn ordered", "formula": "InGaZnO4", "defect": "Sn on a site of Ga paired with a vacancy of O", "symbol": "Sn_Ga–v_O", "method": "Plane-wave PAW DFT, in a supercell of 168 sites with one k-point away from Γ, Gaussian smearing of 0.01 eV and no symmetry, at 0 K and without vibrations, dispersion or spin–orbit coupling. Each charge starts from its own lowest site, structure and spin, which a search of many sites, rebonded shapes and random moves had found in r²SCAN and HSE06, without strain and with an older build. HSE06 relaxed the atoms to 0.005 eV/Å without strain, and to 0.01 at each strain of the series. DD-r²SCAN and r²SCAN each moved the atoms again, without strain. Each method has its own lattice and elastic constants, and its cutoff's middle is 510 eV in HSE06, 570 eV in DD-r²SCAN and 570 eV in r²SCAN. DD-r²SCAN is a dielectric-dependent global hybrid on r²SCAN, whose 24.7% of exact exchange is the inverse of r²SCAN's optical permittivity. Each relaxed cell was searched for lower electronic states. A strained one starts from the unstrained structure and magnetic order, so another form may come lower under strain. Dipoles come from the stress less the perfect supercell's, averaged over the defect's own symmetry. Charged formation energies have Kumagai and Oba's correction, with r²SCAN's static permittivity and its slope in the strain. Their dipoles take the band edge's own slope, in place of the program's estimated offset.", "known_error": "Against measurements, and as a share of their mean size, HSE06 missed the volumes of 12 dopants in Si, Ge, GaAs and diamond by 20% on average, the pressure shifts of 16 levels in Si, Ge, GaAs and InP by 19%, and the traceless dipoles of 6 defects in Si and diamond by 26%, with every clear sign right. Most of those levels' shifts are largely the band's own. No other host was checked, and so no oxide or nitride.", "definitions": "Strain and stress are positive in tension. The conventional cell's a lies along x and its b in the plane of x and y, and tensors are listed as xx, yy, zz, yz, xz and xy. The elastic dipole is minus the formation energy's slope in the strain, with the atoms' chemical potentials fixed. The relaxation volume is that energy's slope in the pressure, where 1 Å³ is 6.24 meV/GPa. It's the crystal's change of volume at a fixed number of sites. An atom's listed neighbours are only its nearest, and may leave out bonds that are over about a tenth longer. So these volumes and the series leave out the new site that a vacancy's atom may take elsewhere, which its formation volume and enthalpy would include. A charged defect's values depend on where its electrons go, and have the Fermi level tied to the valence band's top unless they name the conduction band. Where a strain splits either edge, dipoles and slopes take its mean, while the series takes the highest valence state and the lowest conduction one. Under biaxial strain the crystal is a film on the named plane with a free face, and under uniaxial stress a bar along the named direction with free sides, both by linear elasticity. The values hold only for the printed form and its copies under the host's symmetry. Any form on an unlike site or along an unlike bond wasn't strained, though it can lie close in energy and have slopes of the other sign.", "notes": ["At the charge +3: In the search this pair lay above its separated parts at every Fermi level, so it isn't bound, and would last only while they can't move."], "host_crystal": {"space_group": "P2/m", "a_b_c_Å": {"HSE06": [5.751, 3.292, 8.862], "DD-r²SCAN": [5.718, 3.272, 8.774], "r²SCAN": [5.758, 3.296, 8.828]}, "β_in_HSE06_degrees": 103.1, "volume_per_atom_Å3": {"HSE06": 11.67, "DD-r²SCAN": 11.42, "r²SCAN": 11.65}, "bulk_modulus_GPa": {"HSE06": 171, "DD-r²SCAN": 189, "r²SCAN": 176}, "elastic_constants_in_HSE06_GPa": {"C11": 278, "C12": 146, "C13": 133, "C15": 8, "C22": 283, "C23": 132, "C25": -10, "C33": 206, "C35": 2, "C44": 73, "C46": -11, "C55": 71, "C66": 66}, "band_gap_eV": {"HSE06": 3.03, "DD-r²SCAN": 4.2, "r²SCAN": 1.79}, "gap_under_pressure_meV_per_GPa": {"HSE06": 23.1, "DD-r²SCAN": 23.0, "r²SCAN": 19.7}, "dipole_to_add_per_unit_charge_for_the_conduction_band_in_HSE06_eV": [6.1, 8.3, 1.0, 0.0, 0.0, 0.0]}, "states": [{"charge": 3, "net_spin_μB": 0, "structure_in_HSE06": {"point_group_within_0.1_Å": "m", "in_words": "One Sn has 4 O at 1.91 to 1.98 Å, and lies 0.31 Å from a site of Ga, which in the perfect crystal has 5 neighbours at a mean 1.95 Å. A site of O, which in the perfect crystal has 4 neighbours at a mean 2.15 Å, is empty, with 1 Sn at 2.26 Å and 3 In at 2.46 to 2.51 Å from its middle. The host's other largest moves are O by 0.66 Å, Ga by 0.33 Å and In by 0.33 Å.", "nearest_atoms_Å": ["Sn 0.00 0.00 -1.13", "O -1.78 0.00 -0.47", "O 0.94 1.66 -0.83", "O 0.94 -1.65 -0.81", "O -0.08 0.00 -3.11", "In -2.13 0.00 2.36", "In 1.04 1.79 2.50", "In 1.05 -1.81 2.53", "Ga -1.94 0.00 -3.63"]}, "Bader_charges_and_volumes_in_HSE06": "Sn +2.43 e and 13.2 Å³; the perfect host's Ga +1.99 e and 8.0 Å³; the perfect host's In +1.98 e and 11.6 Å³; the perfect host's O -1.33 e and 13.1 Å³; the perfect host's Zn +1.35 e and 9.8 Å³", "elastic_dipole_eV": {"HSE06": [17.5, 10.0, 32.3, 0.0, -0.3, 0.0], "DD-r²SCAN": [18.3, 10.8, 32.5, 0.0, -0.9, 0.0], "r²SCAN": [18.2, 11.4, 31.7, 0.0, -1.4, 0.0]}, "relaxation_volume_Å3": {"HSE06": 22.0, "DD-r²SCAN": 19.9, "r²SCAN": 20.8}, "relaxation_volume_with_the_Fermi_level_at_the_conduction_band_Å3": {"HSE06": 33.1, "DD-r²SCAN": 30.9, "r²SCAN": 30.3}, "slopes_of_the_formation_energy": {"meV_per_%_of_biaxial_strain": {"(0 0 1)": {"HSE06": 142, "DD-r²SCAN": 110, "r²SCAN": 95}}, "meV_per_%_of_strain_under_uniaxial_stress": {"[1 0 0]": {"HSE06": 0, "DD-r²SCAN": -15, "r²SCAN": -15}}}}, {"charge": 1, "net_spin_μB": 0, "structure_in_HSE06": {"point_group_within_0.1_Å": "m", "in_words": "One Sn has 3 O at 2.06 to 2.09 Å and 1 O at 2.26 Å, and lies 0.35 Å from a site of Ga, which in the perfect crystal has 5 neighbours at a mean 1.95 Å. A site of O, which in the perfect crystal has 4 neighbours at a mean 2.00 Å, is empty, with 1 Sn at 1.53 Å, 2 Zn at 1.98 to 1.99 Å and 1 Ga at 2.46 Å from its middle.", "nearest_atoms_Å": ["Sn 0.75 0.00 0.17", "Zn -1.75 1.66 0.22", "Zn -1.76 -1.67 0.22", "O 1.98 1.63 -0.06", "O 1.98 -1.64 -0.06", "O 1.12 0.00 2.23", "O 0.98 0.00 -2.08", "Ga -0.79 0.00 -2.63"]}, "Bader_charges_and_volumes_in_HSE06": "Sn +1.55 e and 17.6 Å³", "elastic_dipole_eV": {"HSE06": [0.9, -0.4, 9.4, 0.0, 1.6, 0.0], "DD-r²SCAN": [0.5, -0.8, 10.4, 0.0, 1.6, 0.0], "r²SCAN": [0.8, -0.1, 10.0, 0.0, 1.3, 0.0]}, "relaxation_volume_Å3": {"HSE06": 4.7, "DD-r²SCAN": 4.3, "r²SCAN": 4.5}, "relaxation_volume_with_the_Fermi_level_at_the_conduction_band_Å3": {"HSE06": 8.4, "DD-r²SCAN": 7.9, "r²SCAN": 7.6}, "slopes_of_the_formation_energy": {"meV_per_%_of_biaxial_strain": {"(0 0 1)": {"HSE06": 115, "DD-r²SCAN": 129, "r²SCAN": 116}}, "meV_per_%_of_strain_under_uniaxial_stress": {"[1 0 0]": {"HSE06": 34, "DD-r²SCAN": 37, "r²SCAN": 34}}}}], "levels": [{"transition": "(+3/+1)", "notes": ["These charges' lowest forms are different centres, on unlike sites, along unlike axes or with their parts exchanged. So this level and its shifts hold only if the defect can move from one to the other."], "above_the_valence_band_eV": {"HSE06": 1.15, "DD-r²SCAN": 1.55, "r²SCAN": 0.1}, "growth_of_its_distance_from_the_valence_band_meV_per_GPa": {"HSE06": -54, "DD-r²SCAN": -49, "r²SCAN": -51}, "growth_of_its_distance_from_the_conduction_band_meV_per_GPa": {"HSE06": 77, "DD-r²SCAN": 72, "r²SCAN": 71}}], "agreement_of_the_methods": "Each of the defect's volumes and slopes has 3 methods. Of the 10 that aren't close to zero, they differ on the sign of 1 (the uniaxial slope for the charge +3 on [1 0 0]), and their range is a median 10% of the largest size. They agree on the order of the charges' volumes.", "series_in_HSE06": {"hydrostatic_pressure": {"volume_change_%": [-1.5, 0.0, 1.5], "pressure_GPa": [2.68, 0.0, -2.45], "band_gap_eV": [3.092, 3.032, 2.974], "charge_+3": {"change_in_formation_energy_meV": [350, 0, -366], "the_same_at_the_conduction_band_meV": [529, 0, -542], "mean_distance_from_Sn_to_its_4_nearest_O_Å": [1.932, 1.937, 1.942], "mean_distance_from_an_empty_site_of_O_to_its_neighbours_Å": [2.395, 2.429, 2.463]}, "charge_+1": {"change_in_formation_energy_meV": [71, 0, -78], "the_same_at_the_conduction_band_meV": [131, 0, -136], "mean_distance_from_Sn_to_its_4_nearest_O_Å": [2.104, 2.116, 2.129], "mean_distance_from_an_empty_site_of_O_to_its_neighbours_Å": [1.964, 1.992, 2.021]}, "(+3/+1)_between_different_centres_above_the_valence_band_eV": [1.01, 1.15, 1.294]}, "biaxial_strain_on_(0 0 1)": {"strain_%": [-2.0, -1.0, 0.0, 1.0, 2.0], "stress_GPa": [-5.47, -2.64, 0.0, 2.47, 4.77], "volume_change_per_unit_strain": 0.71, "band_gap_eV": [3.303, 3.166, 3.032, 2.904, 2.783], "rise_of_the_valence_top_beyond_its_mean_slope_meV": [0, 0, 0, -1, -5], "charge_+3": {"change_in_formation_energy_meV": [-390, -169, 0, 127, 198], "the_same_at_the_conduction_band_meV": [421, 231, 0, -258, -551], "mean_distance_from_Sn_to_its_4_nearest_O_Å": [1.929, 1.933, 1.937, 1.941, 1.944], "mean_distance_from_an_empty_site_of_O_to_its_neighbours_Å": [2.475, 2.45, 2.429, 2.408, 2.392]}, "charge_+1": {"change_in_formation_energy_meV": [-253, -120, 0, 108, 203], "the_same_at_the_conduction_band_meV": [17, 13, 0, -20, -47], "mean_distance_from_Sn_to_its_4_nearest_O_Å": [2.111, 2.113, 2.116, 2.119, 2.122], "mean_distance_from_an_empty_site_of_O_to_its_neighbours_Å": [1.972, 1.981, 1.992, 2.003, 2.015]}, "(+3/+1)_between_different_centres_above_the_valence_band_eV": [1.218, 1.174, 1.15, 1.14, 1.152]}, "uniaxial_stress_along_[1 0 0]": {"strain_%": [-1.0, 0.0, 1.0], "stress_GPa": [-1.73, 0.0, 1.7], "volume_change_per_unit_strain": 0.24, "band_gap_eV": [3.063, 3.032, 3.002], "charge_+3": {"change_in_formation_energy_meV": [-5, 0, 0], "the_same_at_the_conduction_band_meV": [87, 0, -92], "mean_distance_from_Sn_to_its_4_nearest_O_Å": [1.935, 1.937, 1.938], "mean_distance_from_an_empty_site_of_O_to_its_neighbours_Å": [2.436, 2.429, 2.422]}, "charge_+1": {"change_in_formation_energy_meV": [-35, 0, 32], "the_same_at_the_conduction_band_meV": [-4, 0, 2], "mean_distance_from_Sn_to_its_4_nearest_O_Å": [2.116, 2.116, 2.116], "mean_distance_from_an_empty_site_of_O_to_its_neighbours_Å": [1.988, 1.992, 1.996]}, "(+3/+1)_between_different_centres_above_the_valence_band_eV": [1.135, 1.15, 1.166]}}, "run_times": ["HSE06 relaxation and search for lower states of the perfect supercell, in the DFT code (168 atoms): 39 s on one H100.", "HSE06 relaxation and search for lower states, in the DFT code, 2 runs (167 atoms): 30 to 35 s each on one H200.", "HSE06 relaxations and searches for lower states under strain of the perfect supercell, in the DFT code, 3 runs (168 atoms): 62 to 110 s each on one H200.", "HSE06 relaxations and searches for lower states under strain, in the DFT code, 2 runs (167 atoms): 196 to 200 s each on one H200.", "DD-r²SCAN relaxation and search for lower states of the perfect supercell, in the DFT code (168 atoms): 48 s on one H200.", "DD-r²SCAN relaxation and search for lower states, in the DFT code, 2 runs (167 atoms): 46 to 54 s each on one H200.", "r²SCAN relaxation and search for lower states of the perfect supercell, in the DFT code (168 atoms): 88 s on 16 vCPUs (AMD EPYC).", "r²SCAN relaxation and search for lower states, in the DFT code, 2 runs (167 atoms): 141 s each on 16 vCPUs (AMD EPYC)."]}